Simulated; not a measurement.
{"series": "Reactions with SiH3N(CH3)2 in the gas: exchange of ligands, by its Si–N(CH3)2, at a precursor's Cl", "what_changes": "the precursor, which may be a fragment of one or the product of its earlier exchanges, and may never have been made", "about": "These values are gathered from the members' own records, and the series may have further members that aren't given here. A pair of members is compared in the methods that have both. The methods disagree on it if two put it in opposite orders, each by more than any stated margin, and it's otherwise too close to tell if one is within that margin. Signs are counted likewise. A percentage is null where the mean size is within the margin. Agreement between methods doesn't show that they're right.", "quantities": [{"quantity": "the reaction's enthalpy at 298 K, in kJ/mol", "methods_and_checks": ["Single points in def2-TZVPD in PySCF, on ωB97X-D3(BJ) structures (or in a few cases ωB97X-V's) that the learned potential OrbMol-v2 proposed, with harmonic thermal terms. Each is one reaction of free molecules in the gas, which was listed by rule, and the pair may react faster in another way. Against measurements on small molecules, ωB97M-V missed three of our five marks. Its reaction enthalpies are off by 7 kJ/mol on average (8%) in 27 cases with no transition metal, which passed, and by 20 (24%) in 14 with one, which missed. Its 16 rates of abstraction are off threefold on average, which passed. Its 12 other rates are off twentyfold, and their changes between like cases by 106%, which missed. The worst are its only two of transition metals: Ti(NMe2)4 with NH3 is ten million times too slow, for no known reason, and Fe(CO)4 with H2, which changes spin, 20,000 times too fast. Its 20 activation energies are off by 7 kJ/mol (42%), which missed. In that order CCSD(T), which lacks that Ti case, is off by 6%, 16%, elevenfold, eightfold and 21%. Four more cases have no calculated rate. Nearly all the rates are of silanes and germanes, and none is of Mo, W, Ru, Rh or Ir, nor of an exchange between centres, a silylation, an addition to an oxo or a transfer of O."], "members": [{"member": "Al(CH3)2Cl + SiH3N(CH3)2 → Al(N(CH3)2)(CH3)2 + SiH3Cl", "ωB97M-V": 34.0, "PW6B95-D3(BJ)": 33.2, "PBE0-D3(BJ)": 34.1, "r²SCAN-D4": 32.4}, {"member": "AlCl3 + SiH3N(CH3)2 → Al(N(CH3)2)Cl2 + SiH3Cl", "note": "Its own record has doubts.", "ωB97M-V": 10.7, "PW6B95-D3(BJ)": 9.5, "PBE0-D3(BJ)": 9.8, "r²SCAN-D4": 9.9}, {"member": "BCl3 + SiH3N(CH3)2 → BCl2N(CH3)2 + SiH3Cl", "note": "Its own record has doubts.", "ωB97M-V": -107.6, "PW6B95-D3(BJ)": -108.9, "PBE0-D3(BJ)": -107.6, "r²SCAN-D4": -105.9}, {"member": "Co(tmeda)Cl2 + SiH3N(CH3)2 → Co(N(CH3)2)(tmeda)Cl + SiH3Cl (tmeda is tetramethylethylenediamine, C6H16N2) (Co(tmeda)Cl2 as a quartet) (Co(N(CH3)2)(tmeda)Cl as a quartet)", "ωB97M-V": 94.0, "PW6B95-D3(BJ)": 89.7, "PBE0-D3(BJ)": 90.6, "r²SCAN-D4": 76.4}, {"member": "CoCl2 + SiH3N(CH3)2 → Co(N(CH3)2)Cl + SiH3Cl (CoCl2 as a quartet) (Co(N(CH3)2)Cl as a quartet)", "ωB97M-V": 47.6, "PW6B95-D3(BJ)": 36.0, "PBE0-D3(BJ)": 32.5, "r²SCAN-D4": 23.0}, {"member": "CrO2Cl2 + SiH3N(CH3)2 → CrO2(N(CH3)2)Cl + SiH3Cl", "ωB97M-V": -66.2, "PW6B95-D3(BJ)": -67.3, "PBE0-D3(BJ)": -69.2, "r²SCAN-D4": -69.3}, {"member": "CuCl + SiH3N(CH3)2 → Cu(N(CH3)2) + SiH3Cl", "note": "Its own record has doubts.", "ωB97M-V": 112.4, "PW6B95-D3(BJ)": 106.0, "PBE0-D3(BJ)": 104.0, "r²SCAN-D4": 86.2}, {"member": "GeCl4 + SiH3N(CH3)2 → GeCl3N(CH3)2 + SiH3Cl", "note": "Its own record has doubts.", "ωB97M-V": -11.5, "PW6B95-D3(BJ)": -9.4, "PBE0-D3(BJ)": -10.9, "r²SCAN-D4": -11.6}, {"member": "HfCl4 + SiH3N(CH3)2 → Hf(N(CH3)2)Cl3 + SiH3Cl", "ωB97M-V": 22.8, "PW6B95-D3(BJ)": 21.9, "PBE0-D3(BJ)": 20.9, "r²SCAN-D4": 21.8}, {"member": "InCl3 + SiH3N(CH3)2 → In(N(CH3)2)Cl2 + SiH3Cl", "ωB97M-V": 47.0, "PW6B95-D3(BJ)": 47.7, "PBE0-D3(BJ)": 46.1, "r²SCAN-D4": 44.9}, {"member": "IrCl(CO)3 + SiH3N(CH3)2 → Ir(N(CH3)2)(CO)3 + SiH3Cl", "ωB97M-V": 61.5, "PW6B95-D3(BJ)": 52.9, "PBE0-D3(BJ)": 46.6, "r²SCAN-D4": 33.0}, {"member": "IrCl3 + SiH3N(CH3)2 → Ir(N(CH3)2)Cl2 + SiH3Cl (IrCl3 as a triplet)", "note": "Its own record has doubts.", "ωB97M-V": -104.2, "PW6B95-D3(BJ)": -104.1, "PBE0-D3(BJ)": -105.2, "r²SCAN-D4": -103.4}, {"member": "Mo((CH3)3CN)2Cl2 + SiH3N(CH3)2 → Mo((CH3)3CN)2(N(CH3)2)Cl + SiH3Cl", "ωB97M-V": 4.5, "PW6B95-D3(BJ)": 6.2, "PBE0-D3(BJ)": 3.7, "r²SCAN-D4": 2.4}, {"member": "MoCl4 + SiH3N(CH3)2 → Mo(N(CH3)2)Cl3 + SiH3Cl (MoCl4 as a triplet) (Mo(N(CH3)2)Cl3 as a triplet)", "note": "Its own record has doubts.", "ωB97M-V": -32.1, "PW6B95-D3(BJ)": -27.7, "PBE0-D3(BJ)": -31.5, "r²SCAN-D4": -29.1}, {"member": "MoCl5 + SiH3N(CH3)2 → Mo(N(CH3)2)Cl4 + SiH3Cl", "note": "Its own record has doubts.", "ωB97M-V": -83.2, "PW6B95-D3(BJ)": -79.5, "PBE0-D3(BJ)": -80.5, "r²SCAN-D4": -79.8}, {"member": "MoCp2Cl2 + SiH3N(CH3)2 → Mo(N(CH3)2)Cp2Cl + SiH3Cl (Cp is cyclopentadienyl, C5H5)", "note": "Its own record has doubts.", "ωB97M-V": 55.8, "PW6B95-D3(BJ)": 52.5, "PBE0-D3(BJ)": 52.4, "r²SCAN-D4": 45.7}, {"member": "MoO2Cl2 + SiH3N(CH3)2 → MoO2(N(CH3)2)Cl + SiH3Cl", "ωB97M-V": -31.0, "PW6B95-D3(BJ)": -31.8, "PBE0-D3(BJ)": -33.8, "r²SCAN-D4": -32.7}, {"member": "MoOCl3 + SiH3N(CH3)2 → MoO(N(CH3)2)Cl2 + SiH3Cl", "note": "Its own record has doubts.", "ωB97M-V": -45.1, "PW6B95-D3(BJ)": -43.9, "PBE0-D3(BJ)": -46.8, "r²SCAN-D4": -45.3}, {"member": "MoOCl4 + SiH3N(CH3)2 → MoO(N(CH3)2)Cl3 + SiH3Cl", "ωB97M-V": -88.9, "PW6B95-D3(BJ)": -81.2, "PBE0-D3(BJ)": -83.9, "r²SCAN-D4": -78.9}, {"member": "Nb(CH3)3Cl2 + SiH3N(CH3)2 → Nb(N(CH3)2)(CH3)3Cl + SiH3Cl", "ωB97M-V": 18.0, "PW6B95-D3(BJ)": 21.1, "PBE0-D3(BJ)": 17.6, "r²SCAN-D4": 19.7}, {"member": "NbCl5 + SiH3N(CH3)2 → Nb(N(CH3)2)Cl4 + SiH3Cl", "ωB97M-V": -50.0, "PW6B95-D3(BJ)": -45.2, "PBE0-D3(BJ)": -46.2, "r²SCAN-D4": -42.7}, {"member": "Ni(tmeda)Cl2 + SiH3N(CH3)2 → Ni(N(CH3)2)(tmeda)Cl + SiH3Cl (tmeda is tetramethylethylenediamine, C6H16N2) (Ni(tmeda)Cl2 as a triplet) (Ni(N(CH3)2)(tmeda)Cl as a triplet)", "ωB97M-V": 109.7, "PW6B95-D3(BJ)": 106.8, "PBE0-D3(BJ)": 106.2, "r²SCAN-D4": 96.2}, {"member": "NiCl2 + SiH3N(CH3)2 → Ni(N(CH3)2)Cl + SiH3Cl (NiCl2 as a triplet) (Ni(N(CH3)2)Cl as a triplet)", "note": "Its own record has doubts.", "ωB97M-V": 20.4, "PW6B95-D3(BJ)": 12.7, "PBE0-D3(BJ)": 9.9, "r²SCAN-D4": 6.3}, {"member": "PtCl2(CO)2 + SiH3N(CH3)2 → Pt(N(CH3)2)Cl(CO)2 + SiH3Cl", "note": "Its own record has doubts.", "ωB97M-V": 41.7, "PW6B95-D3(BJ)": 42.1, "PBE0-D3(BJ)": 41.2, "r²SCAN-D4": 36.8}, {"member": "ReCl5 + SiH3N(CH3)2 → Re(N(CH3)2)Cl4 + SiH3Cl (ReCl5 as a triplet) (Re(N(CH3)2)Cl4 as a triplet)", "note": "Its own record has doubts.", "ωB97M-V": -104.0, "PW6B95-D3(BJ)": -98.8, "PBE0-D3(BJ)": -100.9, "r²SCAN-D4": -99.6}, {"member": "RhCl(CO)2 + SiH3N(CH3)2 → Rh(N(CH3)2)(CO)2 + SiH3Cl", "note": "Its own record has doubts.", "ωB97M-V": 34.3, "PW6B95-D3(BJ)": 25.3, "PBE0-D3(BJ)": 21.4, "r²SCAN-D4": 6.8}, {"member": "RhCl(PF3)2 + SiH3N(CH3)2 → Rh(N(CH3)2)(PF3)2 + SiH3Cl", "ωB97M-V": 34.1, "PW6B95-D3(BJ)": 24.6, "PBE0-D3(BJ)": 20.8, "r²SCAN-D4": 8.9}, {"member": "RhCl3 + SiH3N(CH3)2 → Rh(N(CH3)2)Cl2 + SiH3Cl (Rh(N(CH3)2)Cl2 as a triplet)", "note": "Its own record has doubts.", "ωB97M-V": -85.2, "PW6B95-D3(BJ)": -87.0, "PBE0-D3(BJ)": -96.2, "r²SCAN-D4": -105.9}, {"member": "RuCl2(CO)3 + SiH3N(CH3)2 → Ru(N(CH3)2)Cl(CO)3 + SiH3Cl", "note": "Its own record has doubts.", "ωB97M-V": 5.3, "PW6B95-D3(BJ)": -2.0, "PBE0-D3(BJ)": -5.4, "r²SCAN-D4": -14.9}, {"member": "RuCl4 + SiH3N(CH3)2 → Ru(N(CH3)2)Cl3 + SiH3Cl", "note": "Its own record has doubts.", "ωB97M-V": -84.8, "PW6B95-D3(BJ)": -79.6, "PBE0-D3(BJ)": -84.5, "r²SCAN-D4": -81.0}, {"member": "ScCl3 + SiH3N(CH3)2 → Sc(N(CH3)2)Cl2 + SiH3Cl", "note": "Its own record has doubts.", "ωB97M-V": 39.2, "PW6B95-D3(BJ)": 37.2, "PBE0-D3(BJ)": 35.8, "r²SCAN-D4": 35.9}, {"member": "ScCp2Cl + SiH3N(CH3)2 → Sc(N(CH3)2)Cp2 + SiH3Cl (Cp is cyclopentadienyl, C5H5)", "ωB97M-V": 90.4, "PW6B95-D3(BJ)": 87.6, "PBE0-D3(BJ)": 90.6, "r²SCAN-D4": 85.0}, {"member": "SiCl(CH3)3 + SiH3N(CH3)2 → Si(CH3)3(N(CH3)2) + SiH3Cl", "ωB97M-V": 15.5, "PW6B95-D3(BJ)": 16.8, "PBE0-D3(BJ)": 17.0, "r²SCAN-D4": 16.7}, {"member": "SiCl4 + SiH3N(CH3)2 → SiCl3N(CH3)2 + SiH3Cl", "note": "Its own record has doubts.", "ωB97M-V": -31.7, "PW6B95-D3(BJ)": -31.4, "PBE0-D3(BJ)": -31.4, "r²SCAN-D4": -30.3}, {"member": "SiHCl3 + SiH3N(CH3)2 → SiHCl2N(CH3)2 + SiH3Cl", "note": "Its own record has doubts.", "ωB97M-V": -25.6, "PW6B95-D3(BJ)": -25.5, "PBE0-D3(BJ)": -25.6, "r²SCAN-D4": -24.7}, {"member": "SnCl2 + SiH3N(CH3)2 → Sn(N(CH3)2)Cl + SiH3Cl", "ωB97M-V": 33.0, "PW6B95-D3(BJ)": 33.3, "PBE0-D3(BJ)": 30.8, "r²SCAN-D4": 26.6}, {"member": "SnCl4 + SiH3N(CH3)2 → Sn(N(CH3)2)Cl3 + SiH3Cl", "ωB97M-V": 21.7, "PW6B95-D3(BJ)": 23.0, "PBE0-D3(BJ)": 21.1, "r²SCAN-D4": 20.2}, {"member": "Ta(CH3)3Cl2 + SiH3N(CH3)2 → Ta(N(CH3)2)(CH3)3Cl + SiH3Cl", "ωB97M-V": 21.3, "PW6B95-D3(BJ)": 23.4, "PBE0-D3(BJ)": 20.8, "r²SCAN-D4": 22.5}, {"member": "TaCl5 + SiH3N(CH3)2 → Ta(N(CH3)2)Cl4 + SiH3Cl", "ωB97M-V": -38.0, "PW6B95-D3(BJ)": -35.2, "PBE0-D3(BJ)": -35.7, "r²SCAN-D4": -33.7}, {"member": "Ti(CH3)Cl3 + SiH3N(CH3)2 → Ti(N(CH3)2)(CH3)Cl2 + SiH3Cl", "ωB97M-V": 7.0, "PW6B95-D3(BJ)": 7.2, "PBE0-D3(BJ)": 5.5, "r²SCAN-D4": 7.2}, {"member": "Ti(N(CH3)2)2Cl2 + SiH3N(CH3)2 → Ti(N(CH3)2)3Cl + SiH3Cl", "ωB97M-V": 27.8, "PW6B95-D3(BJ)": 28.4, "PBE0-D3(BJ)": 27.4, "r²SCAN-D4": 27.5}, {"member": "TiCl4 + SiH3N(CH3)2 → Ti(N(CH3)2)Cl3 + SiH3Cl", "ωB97M-V": -15.6, "PW6B95-D3(BJ)": -13.5, "PBE0-D3(BJ)": -14.6, "r²SCAN-D4": -11.3}, {"member": "TiCpCl3 + SiH3N(CH3)2 → Ti(N(CH3)2)CpCl2 + SiH3Cl (Cp is cyclopentadienyl, C5H5)", "ωB97M-V": 0.8, "PW6B95-D3(BJ)": 0.8, "PBE0-D3(BJ)": 2.8, "r²SCAN-D4": 2.0}, {"member": "VCl4 + SiH3N(CH3)2 → V(N(CH3)2)Cl3 + SiH3Cl", "ωB97M-V": -58.1, "PW6B95-D3(BJ)": -55.5, "PBE0-D3(BJ)": -58.2, "r²SCAN-D4": -55.2}, {"member": "VOCl3 + SiH3N(CH3)2 → VO(N(CH3)2)Cl2 + SiH3Cl", "ωB97M-V": -62.7, "PW6B95-D3(BJ)": -60.2, "PBE0-D3(BJ)": -61.6, "r²SCAN-D4": -59.8}, {"member": "WCl5 + SiH3N(CH3)2 → W(N(CH3)2)Cl4 + SiH3Cl", "note": "Its own record has doubts.", "ωB97M-V": -70.9, "PW6B95-D3(BJ)": -68.9, "PBE0-D3(BJ)": -70.2, "r²SCAN-D4": -70.6}, {"member": "WCl6 + SiH3N(CH3)2 → W(N(CH3)2)Cl5 + SiH3Cl", "note": "Its own record has doubts.", "ωB97M-V": -82.8, "PW6B95-D3(BJ)": -77.8, "PBE0-D3(BJ)": -75.7, "r²SCAN-D4": -73.8}, {"member": "WO2Cl2 + SiH3N(CH3)2 → WO2(N(CH3)2)Cl + SiH3Cl", "ωB97M-V": -32.6, "PW6B95-D3(BJ)": -32.6, "PBE0-D3(BJ)": -34.0, "r²SCAN-D4": -32.2}, {"member": "WOCl4 + SiH3N(CH3)2 → WO(N(CH3)2)Cl3 + SiH3Cl", "ωB97M-V": -69.2, "PW6B95-D3(BJ)": -65.0, "PBE0-D3(BJ)": -67.3, "r²SCAN-D4": -64.5}, {"member": "YCl3 + SiH3N(CH3)2 → Y(N(CH3)2)Cl2 + SiH3Cl", "note": "Its own record has doubts.", "ωB97M-V": 68.0, "PW6B95-D3(BJ)": 64.1, "PBE0-D3(BJ)": 62.4, "r²SCAN-D4": 63.3}, {"member": "ZnCl2 + SiH3N(CH3)2 → Zn(N(CH3)2)Cl + SiH3Cl", "ωB97M-V": 74.4, "PW6B95-D3(BJ)": 74.1, "PBE0-D3(BJ)": 72.2, "r²SCAN-D4": 68.7}, {"member": "ZrCl4 + SiH3N(CH3)2 → Zr(N(CH3)2)Cl3 + SiH3Cl", "ωB97M-V": 17.2, "PW6B95-D3(BJ)": 17.0, "PBE0-D3(BJ)": 15.9, "r²SCAN-D4": 17.4}], "agreement": {"margin": 4.0, "all methods": {"on_each_member's_sign": {"agree": 49, "disagree": 1, "too_close_to_tell": 2}, "on_each_pair's_order": {"agree": 1211, "disagree": 23, "too_close_to_tell": 92}}, "PW6B95-D3(BJ) against ωB97M-V": {"on_each_member's_sign": {"agree": 50, "disagree": 0, "too_close_to_tell": 2}, "on_each_pair's_order": {"agree": 1249, "disagree": 2, "too_close_to_tell": 75}, "mean_difference": -0.385, "mean_absolute_difference_as_percent_of_the_mean_size": 6.1, "mean_absolute_difference_in_changes_between_members_as_percent_of_their_mean_size": 6.7}, "PBE0-D3(BJ) against ωB97M-V": {"on_each_member's_sign": {"agree": 49, "disagree": 1, "too_close_to_tell": 2}, "on_each_pair's_order": {"agree": 1245, "disagree": 6, "too_close_to_tell": 75}, "mean_difference": -2.04, "mean_absolute_difference_as_percent_of_the_mean_size": 6.8, "mean_absolute_difference_in_changes_between_members_as_percent_of_their_mean_size": 7.5}, "r²SCAN-D4 against ωB97M-V": {"on_each_member's_sign": {"agree": 49, "disagree": 1, "too_close_to_tell": 2}, "on_each_pair's_order": {"agree": 1219, "disagree": 23, "too_close_to_tell": 84}, "mean_difference": -3.88, "mean_absolute_difference_as_percent_of_the_mean_size": 13.5, "mean_absolute_difference_in_changes_between_members_as_percent_of_their_mean_size": 15.0}}}, {"quantity": "the enthalpy of the fastest path's highest saddle over the free reactants at 298 K, in kJ/mol", "methods_and_checks": ["Single points in def2-TZVPD in PySCF, on ωB97X-D3(BJ) structures (or in a few cases ωB97X-V's) that the learned potential OrbMol-v2 proposed, with harmonic thermal terms. Each is one reaction of free molecules in the gas, which was listed by rule, and the pair may react faster in another way. Against measurements on small molecules, ωB97M-V missed three of our five marks. Its reaction enthalpies are off by 7 kJ/mol on average (8%) in 27 cases with no transition metal, which passed, and by 20 (24%) in 14 with one, which missed. Its 16 rates of abstraction are off threefold on average, which passed. Its 12 other rates are off twentyfold, and their changes between like cases by 106%, which missed. The worst are its only two of transition metals: Ti(NMe2)4 with NH3 is ten million times too slow, for no known reason, and Fe(CO)4 with H2, which changes spin, 20,000 times too fast. Its 20 activation energies are off by 7 kJ/mol (42%), which missed. In that order CCSD(T), which lacks that Ti case, is off by 6%, 16%, elevenfold, eightfold and 21%. Four more cases have no calculated rate. Nearly all the rates are of silanes and germanes, and none is of Mo, W, Ru, Rh or Ir, nor of an exchange between centres, a silylation, an addition to an oxo or a transfer of O."], "members": [{"member": "BCl3 + SiH3N(CH3)2 → BCl2N(CH3)2 + SiH3Cl", "note": "Its own record has doubts.", "ωB97M-V": -29.5, "PW6B95-D3(BJ)": -27.2, "PBE0-D3(BJ)": -31.5, "r²SCAN-D4": -25.2}, {"member": "CrO2Cl2 + SiH3N(CH3)2 → CrO2(N(CH3)2)Cl + SiH3Cl", "ωB97M-V": 24.8, "PW6B95-D3(BJ)": 23.9, "PBE0-D3(BJ)": 23.3, "r²SCAN-D4": 24.0}, {"member": "GeCl4 + SiH3N(CH3)2 → GeCl3N(CH3)2 + SiH3Cl", "note": "Its own record has doubts.", "ωB97M-V": 51.4, "PW6B95-D3(BJ)": 50.9, "PBE0-D3(BJ)": 48.8, "r²SCAN-D4": 51.6}, {"member": "HfCl4 + SiH3N(CH3)2 → Hf(N(CH3)2)Cl3 + SiH3Cl", "ωB97M-V": 20.6, "PW6B95-D3(BJ)": 19.6, "PBE0-D3(BJ)": 20.2, "r²SCAN-D4": 25.6}, {"member": "IrCl(CO)3 + SiH3N(CH3)2 → Ir(N(CH3)2)(CO)3 + SiH3Cl", "ωB97M-V": 44.2, "PW6B95-D3(BJ)": 39.0, "PBE0-D3(BJ)": 35.0, "r²SCAN-D4": 24.8}, {"member": "IrCl3 + SiH3N(CH3)2 → Ir(N(CH3)2)Cl2 + SiH3Cl (IrCl3 as a triplet)", "note": "Its own record has doubts.", "ωB97M-V": -77.4, "PBE0-D3(BJ)": -76.6, "r²SCAN-D4": -76.5}, {"member": "Mo((CH3)3CN)2Cl2 + SiH3N(CH3)2 → Mo((CH3)3CN)2(N(CH3)2)Cl + SiH3Cl", "ωB97M-V": 10.3, "PW6B95-D3(BJ)": 9.2, "PBE0-D3(BJ)": 9.8, "r²SCAN-D4": 12.5}, {"member": "MoCl4 + SiH3N(CH3)2 → Mo(N(CH3)2)Cl3 + SiH3Cl (MoCl4 as a triplet) (Mo(N(CH3)2)Cl3 as a triplet)", "note": "Its own record has doubts.", "ωB97M-V": -13.6, "PW6B95-D3(BJ)": -11.2, "PBE0-D3(BJ)": -15.2, "r²SCAN-D4": -7.7}, {"member": "MoCl5 + SiH3N(CH3)2 → Mo(N(CH3)2)Cl4 + SiH3Cl", "note": "Its own record has doubts.", "ωB97M-V": 0.6, "PW6B95-D3(BJ)": -4.5, "PBE0-D3(BJ)": 0.3, "r²SCAN-D4": 6.2}, {"member": "MoCp2Cl2 + SiH3N(CH3)2 → Mo(N(CH3)2)Cp2Cl + SiH3Cl (Cp is cyclopentadienyl, C5H5)", "note": "Its own record has doubts.", "ωB97M-V": 135.6, "PW6B95-D3(BJ)": 129.5, "PBE0-D3(BJ)": 140.4, "r²SCAN-D4": 137.3}, {"member": "MoO2Cl2 + SiH3N(CH3)2 → MoO2(N(CH3)2)Cl + SiH3Cl", "ωB97M-V": 15.1, "PW6B95-D3(BJ)": 15.1, "PBE0-D3(BJ)": 13.4, "r²SCAN-D4": 16.7}, {"member": "MoOCl3 + SiH3N(CH3)2 → MoO(N(CH3)2)Cl2 + SiH3Cl", "note": "Its own record has doubts.", "ωB97M-V": -31.1, "PW6B95-D3(BJ)": -28.7, "PBE0-D3(BJ)": -31.5, "r²SCAN-D4": -27.3}, {"member": "MoOCl4 + SiH3N(CH3)2 → MoO(N(CH3)2)Cl3 + SiH3Cl", "ωB97M-V": 16.7, "PW6B95-D3(BJ)": 7.0, "PBE0-D3(BJ)": 15.6, "r²SCAN-D4": 19.8}, {"member": "Nb(CH3)3Cl2 + SiH3N(CH3)2 → Nb(N(CH3)2)(CH3)3Cl + SiH3Cl", "ωB97M-V": 54.9, "PW6B95-D3(BJ)": 53.7, "PBE0-D3(BJ)": 57.2, "r²SCAN-D4": 63.2}, {"member": "NbCl5 + SiH3N(CH3)2 → Nb(N(CH3)2)Cl4 + SiH3Cl", "ωB97M-V": 11.0, "PW6B95-D3(BJ)": 7.8, "PBE0-D3(BJ)": 14.0, "r²SCAN-D4": 20.7}, {"member": "NiCl2 + SiH3N(CH3)2 → Ni(N(CH3)2)Cl + SiH3Cl (NiCl2 as a triplet) (Ni(N(CH3)2)Cl as a triplet)", "note": "Its own record has doubts.", "ωB97M-V": 7.5, "PW6B95-D3(BJ)": 0.3, "PBE0-D3(BJ)": -2.4, "r²SCAN-D4": -6.8}, {"member": "PtCl2(CO)2 + SiH3N(CH3)2 → Pt(N(CH3)2)Cl(CO)2 + SiH3Cl", "note": "Its own record has doubts.", "ωB97M-V": 43.2, "PW6B95-D3(BJ)": 44.9, "PBE0-D3(BJ)": 43.5, "r²SCAN-D4": 44.0}, {"member": "ReCl5 + SiH3N(CH3)2 → Re(N(CH3)2)Cl4 + SiH3Cl (ReCl5 as a triplet) (Re(N(CH3)2)Cl4 as a triplet)", "note": "Its own record has doubts.", "ωB97M-V": -15.9, "PW6B95-D3(BJ)": -13.6, "PBE0-D3(BJ)": -10.3, "r²SCAN-D4": -10.2}, {"member": "RuCl4 + SiH3N(CH3)2 → Ru(N(CH3)2)Cl3 + SiH3Cl", "note": "Its own record has doubts.", "ωB97M-V": -38.8, "PW6B95-D3(BJ)": -35.2, "PBE0-D3(BJ)": -39.1, "r²SCAN-D4": -35.6}, {"member": "SiCl(CH3)3 + SiH3N(CH3)2 → Si(CH3)3(N(CH3)2) + SiH3Cl", "ωB97M-V": 108.2, "PW6B95-D3(BJ)": 106.8, "PBE0-D3(BJ)": 109.8, "r²SCAN-D4": 113.9}, {"member": "SiCl4 + SiH3N(CH3)2 → SiCl3N(CH3)2 + SiH3Cl", "note": "Its own record has doubts.", "ωB97M-V": 65.3, "PW6B95-D3(BJ)": 62.2, "PBE0-D3(BJ)": 61.7, "r²SCAN-D4": 69.7}, {"member": "SiHCl3 + SiH3N(CH3)2 → SiHCl2N(CH3)2 + SiH3Cl", "note": "Its own record has doubts.", "ωB97M-V": 44.8, "PW6B95-D3(BJ)": 43.4, "PBE0-D3(BJ)": 41.5, "r²SCAN-D4": 48.4}, {"member": "SnCl4 + SiH3N(CH3)2 → Sn(N(CH3)2)Cl3 + SiH3Cl", "ωB97M-V": 27.6, "PW6B95-D3(BJ)": 28.0, "PBE0-D3(BJ)": 25.1, "r²SCAN-D4": 25.8}, {"member": "Ta(CH3)3Cl2 + SiH3N(CH3)2 → Ta(N(CH3)2)(CH3)3Cl + SiH3Cl", "ωB97M-V": 65.1, "PW6B95-D3(BJ)": 61.8, "PBE0-D3(BJ)": 67.7, "r²SCAN-D4": 72.7}, {"member": "TaCl5 + SiH3N(CH3)2 → Ta(N(CH3)2)Cl4 + SiH3Cl", "ωB97M-V": 5.8, "PW6B95-D3(BJ)": 3.8, "PBE0-D3(BJ)": 10.2, "r²SCAN-D4": 16.9}, {"member": "Ti(CH3)Cl3 + SiH3N(CH3)2 → Ti(N(CH3)2)(CH3)Cl2 + SiH3Cl", "ωB97M-V": 31.0, "PW6B95-D3(BJ)": 26.5, "PBE0-D3(BJ)": 27.0, "r²SCAN-D4": 32.3}, {"member": "Ti(N(CH3)2)2Cl2 + SiH3N(CH3)2 → Ti(N(CH3)2)3Cl + SiH3Cl", "ωB97M-V": 51.7, "PW6B95-D3(BJ)": 47.5, "PBE0-D3(BJ)": 49.7, "r²SCAN-D4": 55.8}, {"member": "TiCl4 + SiH3N(CH3)2 → Ti(N(CH3)2)Cl3 + SiH3Cl", "ωB97M-V": 31.2, "PW6B95-D3(BJ)": 27.1, "PBE0-D3(BJ)": 27.1, "r²SCAN-D4": 34.5}, {"member": "TiCpCl3 + SiH3N(CH3)2 → Ti(N(CH3)2)CpCl2 + SiH3Cl (Cp is cyclopentadienyl, C5H5)", "ωB97M-V": 53.3, "PW6B95-D3(BJ)": 45.5, "PBE0-D3(BJ)": 54.4, "r²SCAN-D4": 59.9}, {"member": "VCl4 + SiH3N(CH3)2 → V(N(CH3)2)Cl3 + SiH3Cl", "ωB97M-V": 18.9, "PW6B95-D3(BJ)": 15.7, "PBE0-D3(BJ)": 15.9, "r²SCAN-D4": 22.0}, {"member": "VOCl3 + SiH3N(CH3)2 → VO(N(CH3)2)Cl2 + SiH3Cl", "ωB97M-V": 17.5, "PW6B95-D3(BJ)": 15.2, "PBE0-D3(BJ)": 15.0, "r²SCAN-D4": 18.3}, {"member": "WCl5 + SiH3N(CH3)2 → W(N(CH3)2)Cl4 + SiH3Cl", "note": "Its own record has doubts.", "ωB97M-V": -7.6, "PW6B95-D3(BJ)": -10.3, "PBE0-D3(BJ)": -5.4, "r²SCAN-D4": 1.8}, {"member": "WCl6 + SiH3N(CH3)2 → W(N(CH3)2)Cl5 + SiH3Cl", "note": "Its own record has doubts.", "ωB97M-V": 78.7, "PW6B95-D3(BJ)": 79.8, "PBE0-D3(BJ)": 92.7, "r²SCAN-D4": 104.8}, {"member": "WO2Cl2 + SiH3N(CH3)2 → WO2(N(CH3)2)Cl + SiH3Cl", "ωB97M-V": 8.1, "PW6B95-D3(BJ)": 8.3, "PBE0-D3(BJ)": 7.2, "r²SCAN-D4": 10.5}, {"member": "WOCl4 + SiH3N(CH3)2 → WO(N(CH3)2)Cl3 + SiH3Cl", "ωB97M-V": 12.4, "PW6B95-D3(BJ)": 6.3, "PBE0-D3(BJ)": 14.5, "r²SCAN-D4": 19.8}, {"member": "ZrCl4 + SiH3N(CH3)2 → Zr(N(CH3)2)Cl3 + SiH3Cl", "ωB97M-V": 20.4, "PW6B95-D3(BJ)": 19.4, "PBE0-D3(BJ)": 19.2, "r²SCAN-D4": 24.3}], "agreement": {"margin": 4.0, "all methods": {"on_each_member's_sign": {"agree": 32, "disagree": 2, "too_close_to_tell": 2}, "on_each_pair's_order": {"agree": 546, "disagree": 7, "too_close_to_tell": 77}}, "PBE0-D3(BJ) against ωB97M-V": {"on_each_member's_sign": {"agree": 34, "disagree": 0, "too_close_to_tell": 2}, "on_each_pair's_order": {"agree": 574, "disagree": 0, "too_close_to_tell": 56}, "mean_difference": -0.383, "mean_absolute_difference_as_percent_of_the_mean_size": 8.0, "mean_absolute_difference_in_changes_between_members_as_percent_of_their_mean_size": 9.6}, "r²SCAN-D4 against ωB97M-V": {"on_each_member's_sign": {"agree": 33, "disagree": 1, "too_close_to_tell": 2}, "on_each_pair's_order": {"agree": 557, "disagree": 5, "too_close_to_tell": 68}, "mean_difference": 3.51, "mean_absolute_difference_as_percent_of_the_mean_size": 15.4, "mean_absolute_difference_in_changes_between_members_as_percent_of_their_mean_size": 14.6}, "PW6B95-D3(BJ) against ωB97M-V": {"on_each_member's_sign": {"agree": 32, "disagree": 0, "too_close_to_tell": 3}, "on_each_pair's_order": {"agree": 540, "disagree": 0, "too_close_to_tell": 55}, "mean_difference": -2.05, "mean_absolute_difference_as_percent_of_the_mean_size": 8.6, "mean_absolute_difference_in_changes_between_members_as_percent_of_their_mean_size": 9.0}}}]}